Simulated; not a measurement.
{"fragment": "TiCpCl3", "formula": "TiC5H5Cl3", "covered_by": "Si*, about 18.4 a nm²", "abbreviations": {"Cp": "cyclopentadienyl, C5H5"}, "face": "C54-TiSi₂(111)", "about": "Part of a network of reactions for the thermal atomic layer deposition of TiSi2 on itself. The slab was cut from the crystal at rev-vdW-DF2's lattice (a = 4.805, b = 8.267, c = 8.541 Å), and is 6.9 Å thick, with its lowest 42% of atoms held and Si outermost. In rev-vdW-DF2 it had the lowest surface energy of 26 endings of 9 low-index faces that aren't polar, each in its smallest cell, at chemical potentials midway between those of the film's equilibria with its two neighbouring solids. In rev-vdW-DF2's tests of this slab with Cl, CO and an adatom, a finer k-mesh than the energies' moved an energy of adsorption by up to 0.01 eV (1.1%), a wider cell (where the site was the same) by 0.006 eV (0.5%), and more held layers by 0.04 eV (3.5%), where the percentages are of those energies' mean size. The film is taken to be this form of the crystal, though it may grow in another, or be amorphous.", "method": "Plane-wave PAW DFT. rev-vdW-DF2 made the structures and vibrations, from starts that learned potentials proposed, and r²SCAN+rVV10, optB88-vdW and RPBE are single points on those structures. optB88-vdW is close kin to rev-vdW-DF2, so their agreement shows little. RPBE has no dispersion, so it binds large fragments too weakly, to the slab and to each other. A star marks what is adsorbed. Energies are electronic, with no zero-point energy unless they say so. PET-MAD ran with D3 dispersion.", "no_result": "In DFT no start left it on the surface with the layer and the slab whole, and with no bond to a spectator that would count here as another species. That doesn't show that it can't bind.", "run_times": ["a search for a fragment's layers with the learned potential PET-MAD (102 atoms): 2,171 s on 16 vCPUs (AMD EPYC).", "anneals by molecular dynamics, and relaxations with a learned potential, and not DFT (97 atoms): 105 s on one shared H100.", "relaxations with a learned potential, and not DFT, 2 runs (97 to 111 atoms): 3 to 28 s each on one shared H100.", "rev-vdW-DF2 relaxation of a slab, 9 runs (97 to 111 atoms): 133 to 1,551 s each on 16 vCPUs (AMD EPYC, Intel Xeon).", "rev-vdW-DF2 single point on a slab, with a search for lower electronic states, 3 runs (97 atoms): 54 to 316 s each on 16 vCPUs (AMD EPYC).", "a search for a fragment's poses with the learned potential PET-MAD (111 atoms): 1,394 s on 16 vCPUs (Intel Xeon).", "r²SCAN+rVV10 single point on a slab, with a search for lower electronic states (97 atoms): 169 s on 16 vCPUs (AMD EPYC).", "optB88-vdW single point on a slab, with a search for lower electronic states (97 atoms): 48 s on 16 vCPUs (AMD EPYC).", "RPBE single point on a slab, with a search for lower electronic states (97 atoms): 123 s on 16 vCPUs (Intel Xeon)."]}